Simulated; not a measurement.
{"material": "Pa-3 PdAs₂(110) on F-43m BAs(110)", "family": "metals on semiconductors and insulators", "design": {"substrate": "BAs", "film": "PdAs2", "fit": 1}, "method": "One abrupt interface between two stoichiometric slabs in vacuum, at 0 K, with the film strained to the substrate. Indices are on the axes of each space group's standard setting. Each crystal was relaxed beforehand in r²SCAN+rVV10 in VASP. The learned potential PET-MAD ranked its faces and endings, and with D3 chose the arrangement, and but for magnetic metals and some other magnets set the film's thinning and inner displacements and each slab's far face, which DFT holds as they are. r²SCAN+rVV10 in our DFT code (PAW, 480 eV, dipole correction) relaxed up to 6 Å on each side of the interface, and the same atoms of each slab alone, for up to three pairs of endings. The values are those of the pair with the highest work of separation less the cost of its two cuts, which is the potential's less what the bare slabs gain in DFT. Band edges are those of the unstrained bulk crystals in HSE06, plus any spin–orbit shift from r²SCAN in VASP, lined up by the atoms' potentials in each slab's middle, and followed to the interface along any field there.", "check_against_measurements": {"summary": "The barriers were compared with published measurements on 249 pairs, whatever face was measured and with a pair's two barriers related by its measured gap, and were 0.45 eV off for electrons and 0.53 for holes (root mean square), with the largest misses on wide gaps. Their differences between two substrates under one metal beat predicting none, though for electrons only narrowly without the gaps of over 5 eV, but those between two metals on one substrate didn't: they were 0.44 eV off against 0.38, though 70% of those measured at 0.2 eV or more had the right sign. The works were compared with those of 62 pairs, mostly from liquid drops on ceramics or glass and then raised by 28% (the median by which the solid metals' calculated surface energies exceed their liquids' measured surface tensions), and were 0.76 J/m² too high on average, most of all on nitrides, SiC and diamond, and their differences were worse than predicting none (1.04 against 0.54 J/m²). The dipole is unchecked. Where two metals' barriers were calculated to differ by 0.65 eV or more, the measured difference was typically a third of that, so a ranking of metals is the calculation's, and may not hold in real contacts. The 25 electron barriers that were calculated at 0.6 eV or less, with 1.5 eV or more for holes, were 0.5 eV too low on average. About a fifth of the library was added after this comparison: most of its magnets, ordered alloys and semimetals, every crystal of over 24 atoms, and those with Pr, Nd or a noble gas. Eleven electron barriers with those metals, seven of them Cr's, were then 0.77 eV off, or 0.43 without Cr on BN, which was 2.2 eV too low. Three more were stopped unfinished.", "properties": {"electron barrier": {"bar": "missed, with an error in a change of substrate of 0.63 eV, against a bar of 0.40 and 1.31 for predicting no change", "least_change_taken_as_resolved": "0.65 eV"}, "hole barrier": {"bar": "missed, with an error in a change of substrate of 0.80 eV, against a bar of 0.40 and 1.71 for predicting no change", "least_change_taken_as_resolved": "0.8 eV"}}, "failed": {"a barrier's change between two metals on one substrate": "an error of 0.44 eV, against a bar of 0.40 and 0.38 for predicting no change", "work of separation": "an error in a change of 1.04 J/m², against a bar of 0.45 and 0.54 for predicting no change"}}, "known_limit": "Against measurements of liquid metals on crystals with a gap, this method's works of separation did worse than predicting no change. They are those of ideal, clean faces, and can be many times the measured ones, above all on diamond, SiC and nitrides. Our DFT code often warns that a k-mesh, which is shifted off Γ, lacks the crystal's symmetry. For 107 bulk crystals with that warning, the HSE06 gaps were within 0.1 eV of VASP's. Its effect on the slabs is untested.", "warnings": ["Nothing tests how far the two crystals would react in time, or whether this interface could be grown. Other faces, endings or oxygen contents can give very different values."], "caution": "Some of these results are doubtful; see the notes after them.", "substrate": {"formula": "BAs", "space_group": "F-43m", "lattice_lengths_A": [4.78, 4.78, 4.78], "face": "(110)", "cells_in_the_ending": 1, "outer_planes_before_relaxing": "BAs, BAs at 1.7 Å", "on_the_relaxed_bare_face": "each element's outermost atom lies at a depth of 0.0 Å for As and 0.5 Å for B", "hse06_gap_eV": 1.75, "r2scan_rvv10_gap_without_spin_orbit_coupling_eV": 1.34, "spin_orbit_coupling_included": true, "bare_ionisation_energy_eV": 5.45, "bare_electron_affinity_eV": 3.69}, "film": {"formula": "PdAs2", "space_group": "Pa-3", "lattice_lengths_A": [6.01, 6.01, 6.01], "face": "(110)", "cells_in_the_ending": 1, "outer_planes_before_relaxing": "As, Pd₂As₂ at 1.0 Å, As₂ at 2.1 Å (the cut goes through a plane of As₂, and leaves it partly filled, with As)", "on_the_relaxed_bare_face": "each element's outermost atom lies at a depth of 0.0 Å for As and 1.2 Å for Pd", "note": "The lattice lengths are the unstrained crystal's, and the bare levels the strained film's.", "bare_work_function_eV": 4.87}, "fit": "1 cell of PdAs₂(110) on 3 of BAs(110), with [001] along [1-1-2], in 48.5 Å² and 120 atoms; the film is strained by −2.6% and −2.6% in the plane and +2.4% along its normal", "values": {"electron_barrier_eV": 1.58, "hole_barrier_eV": 0.17, "work_of_separation_J_per_m2": 1.65, "shortest_distance_across_A": 2.03, "interface_dipole_eV": -0.41}, "standard_errors": {"electron_barrier_eV": 0.2, "hole_barrier_eV": 0.2, "interface_dipole_eV": 0.2}, "definitions": {"electron_barrier_eV": "The substrate's conduction edge less the Fermi level.", "hole_barrier_eV": "The Fermi level less the substrate's valence edge.", "work_of_separation_J_per_m2": "The energy to part the interface into two relaxed slabs, with the film still strained.", "shortest_distance_across_A": "The shortest distance between an atom of the substrate and one of the film.", "interface_dipole_eV": "How far joining raises the film's levels against the substrate's, from where a common vacuum level puts them.", "standard_errors": "Rough allowances for tied endings, a field in a slab, charge in r²SCAN's bands or a semimetal's gap on the k-mesh. They aren't statistical, and leave out the method's own error."}, "search": ["the learned potential PET-MAD, with D3's dispersion, relaxed 32 placings, and has a work of separation of 1.76 J/m² for this one", "BAs ends, before relaxing and in one cell of its face, in BAs, BAs at 1.7 Å", "PdAs₂ ends, before relaxing and in one cell of its face, in As, Pd₂As₂ at 1.0 Å, As₂ at 2.1 Å (the cut goes through a plane of As₂, and leaves it partly filled, with As)"], "other_endings": [], "bonding": "shortest distance across 2.03 Å (As–B, the film's atom first); contacts within 1.17 times their covalent radii and 0.7 Å of both atoms' shortest: As–B 4.1 per nm² at 2.03–2.08 Å, Pd–B 2.1 per nm² at 2.26 Å, As–As 2.1 per nm² at 2.46 Å, Pd–As 4.1 per nm² at 2.48–2.93 Å", "structure": {"cell_A": [[3.38, 4.78, 0.0], [-6.761, 4.78, 0.0], [0.0, 0.0, 50.4]], "symbols": "B As B As B As B As B As B As B As B As B As B As B As B As B As B As B As B As B As B As B As B As B As B As B As B As B As B As B As B As B As B As B As B As B As B As B As B As B As B As B As B As B As B As As Pd Pd As As As As Pd Pd As As As As Pd Pd As As As As Pd Pd As As As As Pd Pd As As As As Pd Pd As As As", "substrate_atoms": 84, "positions_from_the_learned_potential_A": [[-1.69, 6.9, 7.65], [-3.38, 5.9, 7.13], [-3.38, 9.56, 8.95], [-5.07, 3.61, 8.97], [-1.69, 7.16, 10.67], [-3.38, 5.97, 10.65], [-3.38, 4.78, 12.35], [-1.69, 8.37, 12.35], [-1.69, 7.17, 14.04], [-3.38, 5.98, 14.04], [-3.38, 4.78, 15.73], [-5.07, 3.59, 15.73], [-1.69, 7.17, 17.42], [-3.38, 5.98, 17.42], [-3.38, 9.56, 19.11], [-5.07, 3.59, 19.11], [-1.69, 7.17, 20.8], [-3.38, 5.98, 20.8], [-3.38, 4.78, 22.49], [-5.07, 3.59, 22.49], [-1.69, 7.17, 24.18], [-3.38, 5.98, 24.18], [-3.37, 4.78, 25.83], [-5.06, 3.59, 25.86], [-1.69, 7.2, 27.57], [-3.34, 5.97, 27.5], [-3.29, 4.72, 29.11], [-5.08, 3.71, 29.23], [-5.07, 6.9, 7.65], [-0.0, 1.12, 7.13], [-0.0, 4.78, 8.95], [1.69, 3.61, 8.97], [-5.07, 7.16, 10.67], [0.0, 1.19, 10.65], [0.0, 0.0, 12.35], [1.69, 3.59, 12.35], [1.69, 2.39, 14.04], [0.0, 1.2, 14.04], [0.0, 0.0, 15.73], [1.69, 3.59, 15.73], [-5.07, 7.17, 17.42], [0.0, 1.2, 17.42], [-0.0, 4.78, 19.11], [1.69, 3.59, 19.11], [1.69, 2.39, 20.8], [0.0, 1.2, 20.8], [0.0, 0.0, 22.49], [1.69, 3.59, 22.49], [-5.07, 7.17, 24.18], [-0.0, 1.2, 24.18], [-3.38, 9.55, 25.86], [1.69, 3.59, 25.86], [-5.06, 7.12, 27.53], [-0.02, 1.2, 27.54], [-0.07, 0.08, 29.26], [1.68, 3.63, 29.13], [-1.69, 2.12, 7.65], [-0.0, 5.9, 7.13], [-3.38, 4.78, 8.95], [-1.69, 3.61, 8.97], [-1.69, 2.38, 10.67], [0.0, 5.97, 10.65], [0.0, 4.78, 12.35], [-1.69, 3.59, 12.35], [-1.69, 2.39, 14.04], [0.0, 5.98, 14.04], [0.0, 4.78, 15.73], [-1.69, 3.59, 15.73], [-1.69, 2.39, 17.42], [0.0, 5.98, 17.42], [-3.38, 4.78, 19.11], [-1.69, 3.59, 19.11], [-1.69, 2.39, 20.8], [0.0, 5.98, 20.8], [0.0, 4.78, 22.49], [-1.69, 3.59, 22.49], [-1.69, 2.39, 24.18], [-0.0, 5.98, 24.18], [-0.01, 4.78, 25.88], [-1.69, 3.58, 25.86], [-1.7, 2.37, 27.53], [-0.02, 5.98, 27.59], [-0.06, 4.7, 29.24], [-1.65, 3.41, 29.28], [0.33, 0.93, 43.27], [-0.92, 4.69, 42.13], [-4.68, 7.1, 42.16], [-1.4, 2.28, 42.12], [-0.46, 7.04, 42.43], [-3.18, 8.9, 41.4], [-3.17, 5.34, 41.32], [-1.03, 1.05, 39.96], [-4.4, 3.45, 40.22], [0.27, 4.59, 40.05], [1.06, 2.33, 39.97], [-2.35, 6.37, 39.22], [-2.37, 2.83, 38.91], [-4.38, 7.02, 37.89], [-1.05, 4.66, 37.92], [-4.86, 4.58, 37.94], [2.89, 4.65, 37.88], [0.27, 6.49, 36.9], [0.27, 2.9, 36.73], [-4.42, 3.44, 35.74], [-1.02, 1.06, 35.72], [-3.15, 6.93, 35.71], [-2.27, 4.68, 35.71], [1.05, 4.01, 34.71], [-5.71, 5.2, 34.52], [-1.02, 4.52, 33.52], [-4.42, 7.07, 33.57], [-1.47, 2.13, 33.44], [-0.53, 6.9, 33.71], [-3.19, 8.95, 32.46], [-3.36, 4.73, 32.66], [-0.77, 1.23, 31.09], [-1.36, 7.59, 31.5], [0.13, 5.51, 31.15], [1.45, 2.24, 31.16], [-3.15, 5.99, 30.68]], "relaxed_positions_A": [[-1.69, 6.9, 7.65], [-3.38, 5.9, 7.13], [-3.38, 9.56, 8.95], [-5.07, 3.61, 8.97], [-1.69, 7.16, 10.67], [-3.38, 5.97, 10.65], [-3.38, 4.78, 12.35], [-1.69, 8.37, 12.35], [-1.69, 7.17, 14.04], [-3.38, 5.98, 14.04], [-3.38, 4.78, 15.73], [-5.07, 3.59, 15.73], [-1.69, 7.17, 17.42], [-3.38, 5.98, 17.42], [-3.38, 9.56, 19.11], [-5.07, 3.59, 19.11], [-1.69, 7.17, 20.8], [-3.38, 5.98, 20.8], [-3.38, 4.78, 22.49], [-5.07, 3.59, 22.49], [-1.69, 7.17, 24.18], [-3.38, 5.98, 24.18], [-3.37, 4.78, 25.84], [-5.06, 3.59, 25.87], [-1.69, 7.21, 27.58], [-3.34, 5.97, 27.5], [-3.29, 4.72, 29.14], [-5.08, 3.71, 29.27], [-5.07, 6.9, 7.65], [-0.0, 1.12, 7.13], [-0.0, 4.78, 8.95], [1.69, 3.61, 8.97], [-5.07, 7.16, 10.67], [0.0, 1.19, 10.65], [0.0, 0.0, 12.35], [1.69, 3.59, 12.35], [1.69, 2.39, 14.04], [0.0, 1.2, 14.04], [0.0, 0.0, 15.73], [1.69, 3.59, 15.73], [-5.07, 7.17, 17.42], [0.0, 1.2, 17.42], [0.0, 4.78, 19.11], [1.69, 3.59, 19.11], [1.69, 2.39, 20.8], [0.0, 1.2, 20.8], [0.0, 0.0, 22.49], [1.69, 3.59, 22.49], [-5.07, 7.17, 24.18], [0.0, 1.2, 24.18], [-3.38, 9.55, 25.87], [1.69, 3.59, 25.86], [-5.07, 7.13, 27.53], [-0.02, 1.2, 27.55], [-0.06, 0.1, 29.3], [1.68, 3.65, 29.15], [-1.69, 2.12, 7.65], [-0.0, 5.9, 7.13], [-3.38, 4.78, 8.95], [-1.69, 3.61, 8.97], [-1.69, 2.38, 10.67], [0.0, 5.97, 10.65], [0.0, 4.78, 12.35], [-1.69, 3.59, 12.35], [-1.69, 2.39, 14.04], [0.0, 5.98, 14.04], [0.0, 4.78, 15.73], [-1.69, 3.59, 15.73], [-1.69, 2.39, 17.42], [0.0, 5.98, 17.42], [-3.38, 4.78, 19.11], [-1.69, 3.59, 19.11], [-1.69, 2.39, 20.8], [0.0, 5.98, 20.8], [0.0, 4.78, 22.49], [-1.69, 3.59, 22.49], [-1.69, 2.39, 24.18], [0.0, 5.98, 24.18], [-0.02, 4.78, 25.88], [-1.7, 3.58, 25.87], [-1.7, 2.37, 27.54], [-0.03, 5.97, 27.59], [-0.05, 4.71, 29.25], [-1.65, 3.41, 29.31], [0.33, 0.95, 43.31], [-0.92, 4.71, 42.17], [-4.68, 7.12, 42.2], [-1.4, 2.3, 42.17], [-0.46, 7.06, 42.47], [-3.17, 8.91, 41.44], [-3.17, 5.36, 41.36], [-1.02, 1.07, 40.0], [-4.39, 3.47, 40.26], [0.27, 4.61, 40.09], [1.06, 2.35, 40.01], [-2.35, 6.39, 39.27], [-2.37, 2.84, 38.96], [-4.38, 7.04, 37.93], [-1.05, 4.67, 37.96], [-4.86, 4.6, 37.99], [2.89, 4.67, 37.92], [0.27, 6.51, 36.94], [0.27, 2.92, 36.77], [-4.42, 3.46, 35.79], [-1.01, 1.08, 35.75], [-3.14, 6.94, 35.79], [-2.27, 4.69, 35.76], [1.08, 4.04, 34.76], [-5.72, 5.21, 34.55], [-0.99, 4.54, 33.57], [-4.4, 7.09, 33.65], [-1.46, 2.16, 33.48], [-0.5, 6.93, 33.75], [-3.18, 8.95, 32.49], [-3.31, 4.75, 32.66], [-0.76, 1.26, 31.1], [-1.36, 7.58, 31.55], [0.15, 5.56, 31.14], [1.46, 2.28, 31.18], [-3.19, 6.02, 30.69]], "largest_force_eV_per_A": 0.011}, "notes_on_the_results": {"warnings": ["The Fermi level has reached r²SCAN's own valence band, whose carriers hold it back, so the barriers are less sure. The edges are read just behind the relaxed atoms."]}, "run_times": ["structure search with the learned potential PET-MAD and D3 (120 atoms): 235 s on 16 vCPUs (AMD EPYC).", "r²SCAN+rVV10 potentials and edges of a bulk crystal in our DFT code (2 atoms): 4 s on 16 vCPUs (AMD EPYC).", "HSE06 band edges of a bulk crystal in our DFT code (2 atoms): 8 s on 16 vCPUs (Intel Xeon).", "r²SCAN+rVV10 relaxation of a slab in our DFT code, 3 runs (36 to 120 atoms): 49 to 337 s each on 16 vCPUs (AMD EPYC).", "r²SCAN+rVV10 single point of a slab in our DFT code, 3 runs (36 to 120 atoms): 37 to 267 s each on 16 vCPUs (AMD EPYC)."]}